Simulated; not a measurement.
{"formula": "Sc8Se", "space_group": "P-62m", "property": "magnetic ground state among collinear orders", "method": {"name": "r²SCAN", "program": "dft", "known_error": "On metals with no moment on V to Ni or in an f shell in our tests, it told rightly whether a magnet has a net moment or is an antiferromagnet in 4 of 7, gave moments to 7 of 18 that have no magnetic order, and made weak magnets' moments several times too large. Its competing phases and elements may have used one too. Put on one zero, their energies agreed within 0.13 meV per atom in nine of ten, but about one magnetic run in fifty ended in another state."}, "structure": {"cell": {"a": 8.313, "c": 3.511}, "sites": [["Sc", "2c", "1/3", "2/3", 0], ["Sc", "3f", 0.2629, 0, 0], ["Sc", "3g", 0.6053, 0, 0.5], ["Se", "1b", 0, 0, 0.5]], "relaxed_in": "r²SCAN", "starting_structure": "a guess, made by putting other elements into another crystal's structure, and relaxing or resizing it with learned potentials"}, "values": {"magnetic_order": "none", "kind_of_order_is_decided_in_this_method": true, "net_moment_μB_per_formula_unit": 0.0}, "ground_state": {"method": "r²SCAN", "program": "dft", "energy_above_hull_meV_per_atom": 12}, "notes_on_the_results": {"notes": ["No lower state came from starting with parallel or opposed spins. The first, coarse run had moments, which died in the relaxation."]}}